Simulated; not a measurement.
{"material": "Pbam Ca₂SnO₄(101) on Pnma Ca₃AsN(100)", "family": "junctions of semiconductors and insulators", "design": {"substrate": "Ca3AsN", "film": "Ca2SnO4", "fit": 1}, "method": "One abrupt interface between two stoichiometric slabs in vacuum, at 0 K, with the film strained to the substrate. Indices are on the axes of each space group's standard setting. Each crystal was relaxed beforehand in r²SCAN+rVV10 in VASP. The learned potential PET-MAD ranked its faces and endings, and with D3 chose the arrangement, and but for magnetic metals and some other magnets set the film's thinning and inner displacements and each slab's far face, which DFT holds as they are. r²SCAN+rVV10 in our DFT code (PAW, 480 eV, dipole correction) relaxed up to 6 Å on each side of the interface, and the same atoms of each slab alone, for up to three pairs of endings. The values are those of the pair with the highest work of separation less the cost of its two cuts, which is the potential's less what the bare slabs gain in DFT. Band edges are those of the unstrained bulk crystals in HSE06, plus any spin–orbit shift from r²SCAN in VASP, lined up by the atoms' potentials in each slab's middle, and followed to the interface along any field there.", "check_against_measurements": {"summary": "The valence offsets were compared with published measurements on 103 pairs, whatever face was measured, and the conduction offsets on 40, many of them derived from measured gaps. They were 0.91 and 0.93 eV off (root mean square). Half of the valence offsets were within 0.38 eV, but 19 missed by over 1 eV, and the worst by 3.9 eV. Sorted afterwards, those with a face that is said to be made neutral by a partly filled plane, or with a warning of a field, did no better than predicting no change, and those with a gap of over 6 eV were about 1.2 eV off. The work and the dipole are unchecked. About a fifth of the library was added after this comparison: most of its magnets, ordered alloys and semimetals, every crystal of over 24 atoms, and those with Pr, Nd or a noble gas.", "properties": {"valence offset": {"bar": "missed, with a mean error in a change of 0.92 eV, against a bar of 0.35 and 1.76 for predicting no change", "least_change_taken_as_resolved": "0.95 eV"}, "conduction offset": {"bar": "missed, with a mean error in a change of 0.70 eV, against a bar of 0.35 and 1.42 for predicting no change", "least_change_taken_as_resolved": "0.95 eV"}}}, "warnings": ["Nothing tests how far the two crystals would react in time, or whether this interface could be grown. Other faces, endings or oxygen contents can give very different values."], "caution": "Some of these results are doubtful; see the notes after them.", "substrate": {"formula": "Ca3AsN", "space_group": "Pnma", "lattice_lengths_A": [6.69, 9.496, 6.699], "face": "(100)", "cells_in_the_ending": 1, "outer_planes_before_relaxing": "Ca, Ca at 0.4 Å, Ca₂As₂N₂ at 1.9 Å (the cut goes through a plane of Ca₂, and leaves it partly filled, with Ca)", "on_the_relaxed_bare_face": "each element's outermost atom lies at a depth of 0.0 Å for Ca, 1.1 Å for N and 1.4 Å for As", "hse06_gap_eV": 1.63, "r2scan_rvv10_gap_without_spin_orbit_coupling_eV": 1.2, "spin_orbit_coupling_included": true, "bare_ionisation_energy_eV": 2.23, "bare_electron_affinity_eV": 0.6}, "film": {"formula": "Ca2SnO4", "space_group": "Pbam", "lattice_lengths_A": [5.748, 9.68, 3.268], "face": "(101)", "cells_in_the_ending": 1, "outer_planes_before_relaxing": "O, CaO at 0.5 Å, CaSn at 0.9 Å, O₂ at 1.3 Å (the cut goes through a plane of O₃, and leaves it partly filled, with O)", "on_the_relaxed_bare_face": "each element's outermost atom lies at a depth of 0.0 Å for O, 0.2 Å for Ca and 0.6 Å for Sn", "note": "The lattice lengths are the unstrained crystal's, and the bare levels the strained film's.", "hse06_gap_eV": 4.47, "r2scan_rvv10_gap_without_spin_orbit_coupling_eV": 3.46, "spin_orbit_coupling_included": true, "bare_ionisation_energy_eV": 6.31, "bare_electron_affinity_eV": 1.83}, "fit": "1 cell of Ca₂SnO₄(101) on 1 of Ca₃AsN(100), with [10-1] along [001], in 63.6 Å² and 161 atoms; the film is strained by +1.3% and −1.9% in the plane and +0.3% along its normal", "values": {"valence_offset_eV": -3.61, "conduction_offset_eV": -0.76, "work_of_separation_J_per_m2": 1.72, "shortest_distance_across_A": 2.08, "interface_dipole_eV": 0.47, "alignment": "staggered (type II), with the lower conduction edge in Ca₂SnO₄ and the higher valence edge in Ca₃AsN"}, "standard_errors": {}, "definitions": {"valence_offset_eV": "The film's valence edge less the substrate's.", "conduction_offset_eV": "The film's conduction edge less the substrate's.", "work_of_separation_J_per_m2": "The energy to part the interface into two relaxed slabs, with the film still strained.", "shortest_distance_across_A": "The shortest distance between an atom of the substrate and one of the film.", "interface_dipole_eV": "How far joining raises the film's levels against the substrate's, from where a common vacuum level puts them."}, "search": ["the learned potential PET-MAD, with D3's dispersion, relaxed 48 placings of 2 pairs of endings, and has a work of separation of 1.82 J/m² for this one", "Ca₃AsN ends, before relaxing and in one cell of its face, in Ca, Ca at 0.4 Å, Ca₂As₂N₂ at 1.9 Å (the cut goes through a plane of Ca₂, and leaves it partly filled, with Ca)", "Ca₂SnO₄ ends, before relaxing and in one cell of its face, in O, CaO at 0.5 Å, CaSn at 0.9 Å, O₂ at 1.3 Å (the cut goes through a plane of O₃, and leaves it partly filled, with O)"], "other_endings": ["in the same DFT with Ca₃AsN ending in Ca₂, Ca₂As₂N₂ at 1.5 Å, Ca₂ at 2.9 Å, which ranks 0.12 J/m² behind: valence offset −3.99 eV, conduction offset −1.14 eV, dipole +0.09 eV and work of separation 1.52 J/m², with a bare ionisation energy of 2.22 eV for Ca₃AsN and O–Ca nearest across (its joined cell's furthest atom, of Ca, moved 0.78 Å; less sure, for charge in r²SCAN's own bands)"], "bonding": "shortest distance across 2.08 Å (Sn–N, the film's atom first); contacts within 1.17 times their covalent radii and 0.7 Å of both atoms' shortest: Sn–N 1.6 per nm² at 2.08 Å, O–Ca 7.9 per nm² at 2.21–2.44 Å, Ca–As 3.1 per nm² at 2.90–3.15 Å", "structure": {"cell_A": [[6.699, 0.0, 0.0], [0.0, 9.496, 0.0], [0.0, 0.0, 56.0]], "symbols": "Ca Ca As Ca N N Ca As Ca Ca Ca Ca As Ca N N Ca As Ca Ca Ca Ca As Ca N N Ca As Ca Ca Ca Ca As Ca N N Ca As Ca Ca Ca Ca As Ca N N Ca As Ca Ca Ca Ca As Ca N N Ca As Ca Ca Ca Ca As Ca N N Ca As Ca Ca O O Ca Sn Ca O O O O Ca Sn Ca O O O O Ca Sn Ca O O O O Ca Sn Ca O O O O Ca Sn Ca O O O O Ca Sn Ca O O O O Ca Sn Ca O O O O Ca Sn Ca O O O O Ca Sn Ca O O O O Ca Sn Ca O O O O Ca Sn Ca O O O O Ca Sn Ca O O O O Ca Sn Ca O O", "substrate_atoms": 70, "positions_from_the_learned_potential_A": [[5.58, 0.0, 7.37], [1.18, 4.77, 7.45], [0.07, 2.32, 8.77], [3.47, 7.12, 8.58], [3.09, 4.74, 8.58], [3.67, 9.48, 8.51], [3.21, 2.33, 8.54], [0.0, 7.12, 8.8], [5.18, 4.61, 9.97], [4.99, 0.15, 10.38], [1.87, 4.86, 10.56], [1.65, 9.38, 10.17], [3.35, 2.38, 11.87], [6.5, 7.11, 11.91], [6.66, 4.75, 11.96], [0.01, 9.49, 11.97], [0.23, 2.37, 11.95], [3.33, 7.18, 11.99], [4.82, 4.58, 13.4], [4.82, 0.17, 13.4], [1.48, 4.92, 13.8], [1.48, 9.33, 13.8], [6.69, 2.37, 15.19], [3.58, 7.12, 15.24], [3.35, 4.75, 15.27], [3.35, 0.0, 15.27], [3.12, 2.37, 15.3], [0.01, 7.12, 15.36], [5.22, 4.58, 16.75], [5.22, 0.17, 16.75], [1.87, 4.92, 17.14], [1.87, 9.33, 17.14], [3.36, 2.37, 18.53], [6.47, 7.12, 18.59], [0.0, 4.75, 18.62], [0.0, 0.0, 18.62], [0.23, 2.37, 18.65], [3.34, 7.12, 18.7], [4.82, 4.58, 20.09], [4.82, 0.17, 20.09], [1.48, 4.92, 20.49], [1.48, 9.33, 20.49], [6.69, 2.37, 21.88], [3.58, 7.12, 21.93], [3.35, 4.75, 21.96], [3.35, 0.0, 21.96], [3.12, 2.37, 21.99], [0.01, 7.12, 22.05], [5.22, 4.58, 23.44], [5.22, 0.17, 23.44], [1.87, 4.92, 23.83], [1.87, 9.33, 23.83], [3.37, 2.38, 25.13], [6.47, 7.13, 25.28], [0.01, 4.71, 25.21], [0.01, 0.02, 25.33], [0.29, 2.36, 25.23], [3.38, 7.12, 25.28], [4.87, 4.48, 26.7], [4.88, 0.42, 26.92], [1.55, 4.79, 27.04], [1.38, 9.34, 27.34], [6.62, 2.5, 28.35], [3.86, 7.24, 28.28], [3.34, 4.77, 28.65], [3.34, 0.02, 28.72], [2.92, 2.41, 29.03], [6.65, 6.92, 28.27], [5.29, 4.77, 29.79], [1.97, 6.03, 30.1], [1.64, 9.47, 48.61], [5.48, 1.27, 48.63], [2.48, 7.51, 48.4], [6.41, 9.15, 48.08], [3.27, 1.45, 48.16], [0.23, 7.18, 47.97], [4.08, 3.93, 47.44], [4.4, 8.39, 47.48], [1.47, 2.54, 47.18], [5.16, 6.01, 47.06], [2.26, 4.24, 46.6], [5.89, 2.63, 46.8], [2.76, 6.19, 46.54], [6.59, 9.47, 46.04], [0.24, 4.83, 46.02], [3.93, 1.36, 45.86], [0.89, 7.28, 45.6], [4.6, 9.01, 45.44], [1.66, 1.24, 45.23], [5.3, 7.15, 45.02], [2.47, 3.86, 44.59], [2.67, 8.53, 44.63], [6.5, 2.45, 44.42], [3.45, 6.05, 44.17], [0.44, 4.3, 43.97], [4.23, 2.52, 43.82], [1.14, 6.16, 43.58], [4.94, 0.02, 43.35], [5.2, 4.76, 43.22], [2.3, 1.4, 42.97], [5.97, 7.32, 42.78], [2.99, 9.04, 42.58], [0.0, 1.26, 42.37], [3.67, 7.19, 42.18], [0.77, 3.82, 41.93], [1.03, 8.57, 41.8], [4.83, 2.44, 41.54], [1.8, 6.01, 41.35], [5.51, 4.29, 41.15], [2.53, 2.57, 40.95], [6.2, 6.14, 40.76], [3.3, 0.02, 40.5], [3.56, 4.76, 40.37], [0.66, 1.4, 40.12], [4.33, 7.32, 39.93], [1.35, 9.04, 39.73], [5.07, 1.26, 39.52], [2.04, 7.19, 39.34], [5.83, 3.82, 39.08], [6.09, 8.57, 38.95], [3.19, 2.44, 38.69], [0.16, 6.01, 38.5], [3.88, 4.29, 38.3], [0.9, 2.57, 38.1], [4.57, 6.14, 37.91], [1.67, 0.02, 37.65], [1.92, 4.76, 37.52], [5.72, 1.4, 37.27], [2.7, 7.32, 37.08], [6.41, 9.04, 36.88], [3.43, 1.26, 36.67], [0.4, 7.19, 36.49], [4.2, 3.82, 36.23], [4.47, 8.57, 36.09], [1.56, 2.4, 35.81], [5.2, 6.06, 35.69], [2.27, 4.27, 35.51], [5.96, 2.51, 35.3], [2.89, 6.14, 35.05], [6.7, 0.06, 34.77], [0.22, 4.73, 34.84], [4.09, 1.46, 34.4], [1.05, 7.42, 34.22], [4.73, 9.07, 34.02], [1.8, 1.22, 33.77], [5.48, 7.22, 33.59], [2.46, 3.83, 33.42], [2.85, 8.59, 33.37], [6.65, 2.39, 32.87], [3.56, 6.12, 32.85], [0.46, 4.32, 32.88], [4.24, 2.61, 32.47], [1.18, 6.02, 32.16], [5.0, 0.13, 31.84], [5.3, 4.66, 32.02], [2.57, 1.67, 31.23], [6.07, 7.54, 31.36], [3.17, 9.19, 30.79], [0.23, 1.16, 30.92], [3.84, 7.15, 30.7], [1.22, 8.68, 31.0]], "relaxed_positions_A": [[5.58, 0.0, 7.37], [1.18, 4.77, 7.45], [0.07, 2.32, 8.77], [3.47, 7.12, 8.58], [3.09, 4.74, 8.58], [3.67, 9.48, 8.51], [3.21, 2.33, 8.54], [0.0, 7.12, 8.8], [5.18, 4.61, 9.97], [4.99, 0.15, 10.38], [1.87, 4.86, 10.56], [1.65, 9.38, 10.17], [3.35, 2.38, 11.87], [6.5, 7.11, 11.91], [6.66, 4.75, 11.96], [0.01, 9.49, 11.97], [0.23, 2.37, 11.95], [3.33, 7.18, 11.99], [4.82, 4.58, 13.4], [4.82, 0.17, 13.4], [1.48, 4.92, 13.8], [1.48, 9.33, 13.8], [6.69, 2.37, 15.19], [3.58, 7.12, 15.24], [3.35, 4.75, 15.27], [3.35, 0.0, 15.27], [3.12, 2.37, 15.3], [0.01, 7.12, 15.36], [5.22, 4.58, 16.75], [5.22, 0.17, 16.75], [1.87, 4.92, 17.14], [1.87, 9.33, 17.14], [3.36, 2.37, 18.53], [6.47, 7.12, 18.59], [0.0, 4.75, 18.62], [0.0, 0.0, 18.62], [0.23, 2.37, 18.65], [3.34, 7.12, 18.7], [4.82, 4.58, 20.09], [4.82, 0.17, 20.09], [1.48, 4.92, 20.49], [1.48, 9.33, 20.49], [6.69, 2.37, 21.88], [3.58, 7.12, 21.93], [3.35, 4.75, 21.96], [3.35, 0.0, 21.96], [3.12, 2.37, 21.99], [0.01, 7.12, 22.05], [5.22, 4.58, 23.44], [5.22, 0.17, 23.44], [1.87, 4.92, 23.83], [1.87, 9.33, 23.83], [3.34, 2.38, 25.19], [6.46, 7.13, 25.29], [0.0, 4.72, 25.24], [-0.01, 0.03, 25.36], [0.28, 2.36, 25.22], [3.36, 7.12, 25.32], [4.86, 4.49, 26.71], [4.89, 0.41, 26.92], [1.53, 4.8, 27.05], [1.41, 9.35, 27.29], [6.59, 2.51, 28.4], [3.85, 7.23, 28.29], [3.34, 4.77, 28.67], [3.32, 0.01, 28.74], [2.93, 2.42, 29.02], [6.66, 6.96, 28.34], [5.29, 4.78, 29.82], [1.99, 6.0, 30.13], [1.68, 9.45, 48.62], [5.52, 1.25, 48.64], [2.51, 7.49, 48.41], [6.45, 9.13, 48.09], [3.3, 1.43, 48.17], [0.26, 7.17, 47.98], [4.11, 3.91, 47.45], [4.44, 8.37, 47.49], [1.51, 2.53, 47.19], [5.19, 5.99, 47.07], [2.3, 4.23, 46.6], [5.92, 2.62, 46.81], [2.79, 6.18, 46.55], [6.62, 9.46, 46.05], [0.27, 4.81, 46.03], [3.97, 1.34, 45.87], [0.92, 7.26, 45.6], [4.63, 8.99, 45.44], [1.69, 1.22, 45.24], [5.33, 7.13, 45.03], [2.5, 3.85, 44.6], [2.7, 8.51, 44.64], [6.53, 2.44, 44.43], [3.48, 6.03, 44.18], [0.47, 4.29, 43.98], [4.26, 2.51, 43.83], [1.17, 6.14, 43.59], [4.97, -0.0, 43.36], [5.23, 4.75, 43.23], [2.33, 1.38, 42.97], [6.0, 7.31, 42.79], [3.02, 9.02, 42.58], [0.04, 1.25, 42.38], [3.71, 7.17, 42.19], [0.81, 3.8, 41.94], [1.06, 8.55, 41.81], [4.86, 2.42, 41.55], [1.83, 5.99, 41.36], [5.55, 4.27, 41.16], [2.57, 2.56, 40.96], [6.24, 6.13, 40.77], [3.34, -0.0, 40.51], [3.59, 4.75, 40.38], [0.69, 1.38, 40.13], [4.37, 7.31, 39.94], [1.38, 9.02, 39.74], [5.1, 1.25, 39.53], [2.07, 7.17, 39.34], [5.87, 3.8, 39.09], [6.13, 8.55, 38.96], [3.23, 2.42, 38.7], [0.2, 5.99, 38.51], [3.91, 4.27, 38.31], [0.93, 2.56, 38.11], [4.6, 6.13, 37.92], [1.7, -0.0, 37.66], [1.96, 4.75, 37.53], [5.76, 1.38, 37.28], [2.73, 7.31, 37.09], [6.45, 9.02, 36.89], [3.46, 1.25, 36.68], [0.44, 7.17, 36.49], [4.23, 3.8, 36.24], [4.51, 8.55, 36.14], [1.59, 2.39, 35.84], [5.23, 6.05, 35.68], [2.3, 4.25, 35.5], [6.0, 2.49, 35.29], [2.93, 6.11, 35.08], [6.72, 0.05, 34.8], [0.25, 4.71, 34.85], [4.12, 1.45, 34.43], [1.08, 7.39, 34.21], [4.76, 9.06, 34.05], [1.83, 1.19, 33.75], [5.51, 7.22, 33.62], [2.48, 3.8, 33.44], [2.88, 8.57, 33.53], [6.66, 2.38, 32.91], [3.59, 6.13, 32.86], [0.48, 4.3, 32.89], [4.27, 2.59, 32.47], [1.21, 5.99, 32.19], [4.98, 0.12, 31.89], [5.31, 4.66, 32.07], [2.6, 1.68, 31.25], [6.1, 7.55, 31.38], [3.18, 9.19, 30.79], [0.25, 1.16, 30.95], [3.84, 7.15, 30.73], [1.26, 8.71, 31.22]], "largest_force_eV_per_A": 0.019}, "notes_on_the_results": {"warnings": ["Ca₃AsN's bare levels, and so the dipole, are those of its partly filled plane, and may be far from a real surface's. So may the line-up, where the crystals hardly bond.", "Ca₂SnO₄'s bare levels, and so the dipole, are those of its partly filled plane, and may be far from a real surface's. So may the line-up, where the crystals hardly bond.", "The joined cell has rearranged, moving an atom of Ca in Ca₃AsN by 3.3 Å, and another search could end elsewhere."]}, "run_times": ["structure search with the learned potential PET-MAD and D3 (161 atoms): 435 s on 16 vCPUs (AMD EPYC).", "r²SCAN+rVV10 potentials and edges of a bulk crystal in our DFT code, 2 runs (14 to 20 atoms): 7 to 17 s each on 16 vCPUs (AMD EPYC, Intel Xeon).", "HSE06 band edges of a bulk crystal in our DFT code (20 atoms): 8 s on 60 vCPUs (AMD EPYC).", "HSE06 band edges of a bulk crystal in our DFT code (14 atoms): 13 s on 16 vCPUs (AMD EPYC).", "r²SCAN+rVV10 relaxation of a slab in our DFT code, 5 runs (70 to 161 atoms): 79 to 1,444 s each on 16 vCPUs (AMD EPYC, Intel Xeon).", "r²SCAN+rVV10 single point of a slab in our DFT code, 5 runs (70 to 161 atoms): 50 to 264 s each on 16 vCPUs (AMD EPYC, Intel Xeon)."]}